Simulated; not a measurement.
{"formula": "MnV4S8", "space_group": "P6_3/mmc", "property": "Bader charges", "method": {"name": "r²SCAN, with Bader's analysis of the density", "program": "our DFT code", "known_error": "In our tests on over 100 crystals, our DFT code's and VASP's mean charges of an element differed by 0.01 e in the median, and by about 0.3 e at most, in perchlorates, where our DFT code's match a calculation with all the electrons."}, "notes": ["Sites are numbered by element in the order of the structure's list, and are given only where an element's atoms differ by 0.05 e or more.", "A Bader charge is not an oxidation state: in a salt it's usually smaller, and in an alloy it also counts how the atoms share the space.", "Our own script averages the atoms' charges, and gives any maximum of the density on a bond between two like atoms of a non-metal or metalloid to those atoms.", "The remaining notes are on the crystal's structure and ground state.", "r²SCAN can choose the wrong magnetic order, or give one to a crystal that really has none."], "caution": "The crystal's structure or ground state is in some doubt; see the notes after the results.", "structure": {"cell": {"a": 6.437, "c": 12.423}, "sites": [["Mn", "2a", 0, 0, 0], ["V", "2b", 0, 0, 0.25], ["V", "6h", 0.4935, 0.987, 0.25], ["S", "4f", "1/3", "2/3", 0.1295], ["S", "12k", 0.1682, 0.3364, 0.6327]], "relaxed_in": "r²SCAN", "starting_structure": "a guess, made by putting other elements into another crystal's structure, and relaxing or resizing it with learned potentials"}, "values": {"mean_charges_e": {"Mn": 1.3, "V": 1.47, "S": -0.9}, "charges_of_unlike_sites_e": {"S1": -0.8, "S2": -0.93}, "mean_basin_volumes_Å3": {"Mn": 10.9, "V": 9.1, "S": 21.9}}, "ground_state": {"method": "r²SCAN", "program": "our DFT code", "energy_above_hull_meV_per_atom": 28, "magnetic_order": "antiferromagnetic"}, "notes_on_the_results": {"notes": ["The remaining notes are on the crystal's structure and ground state.", "Another structure of this formula, one built by analogy in space group P-1, lies 28 meV per atom below the crystal.", "In its magnetic order, a distortion shifts atoms by up to 0.05 Å, which is averaged out in the structure that is given.", "Calculated moments can open a gap as narrow as this crystal's in one that is really a metal, as r²SCAN's do in TaSe₂, though a real gap may also be wider."]}, "run_times": {"this_property": ["Our DFT code, r²SCAN single point with Bader charges (52 atoms, 128 k-points, spin-polarised): 4.0 min on 16 vCPUs (AMD EPYC)."]}}